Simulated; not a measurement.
{"material": "amorphous Si₈₂Sc₁₈ oxide", "family": "silicate, aluminate and oxynitride glasses", "design": {"Al": 0, "Mg": 0, "Sr": 0, "La": 0, "Y": 0, "Sc": 18, "Ta": 0, "Ti": 0, "nitrogen": 0}, "nominal_atomic_percent": {"Si": 28.18, "Sc": 6.19, "O": 65.64}, "method": "One small cell of this glass, which a learned potential quenched from the melt. r²SCAN in the DFT code relaxed the atoms without spin, in a cell whose volume the potential had set, and HSE06 was run on the result. A gap lies between a cell's highest filled and lowest empty levels at Γ, so tail and defect states count. The formation energy is from the elements' crystals and O₂ and N₂ molecules, with no correction. The quench is many orders of magnitude faster than any real melt's, and the glass has no hydrogen or pores, so a deposited film may be denser or lighter. This composition may crystallise or unmix when it is really melted.", "check_against_measurements": "None of these values has been checked against measurements.", "atoms_in_the_cell": {"O": 53, "Sc": 6, "Si": 22}, "shows_crystalline_order": false, "formation_energy_ev_per_atom": -3.032, "r2scan_gap_ev": 4.512, "hse06_gap_ev": 5.848, "relaxation": {"converged": true, "steps": 6, "energy_change_ev": -0.131, "largest_force_left_ev_per_angstrom": 0.053}, "structure_from_the_learned_potential": {"cubic_cell_side_angstrom": 10.621, "positions_angstrom": {"O": [[8.184, 9.269, 7.471], [1.625, 5.001, 7.858], [0.009, 1.393, 2.782], [8.711, 5.479, 0.534], [8.545, 7.837, 1.68], [1.764, 8.335, 9.084], [4.687, 2.891, 3.796], [5.348, 0.417, 4.257], [3.932, 7.978, 3.726], [8.881, 0.124, 5.724], [4.697, 1.183, 6.728], [4.544, 9.121, 6.342], [8.988, 1.155, 8.256], [8.43, 5.342, 5.277], [1.568, 3.476, 3.309], [3.662, 7.148, 1.137], [5.644, 10.116, 8.456], [0.198, 9.996, 7.603], [6.484, 7.704, 8.661], [1.318, 0.167, 9.914], [0.308, 6.942, 0.945], [4.886, 3.29, 0.781], [2.899, 5.375, 9.96], [0.028, 4.299, 9.936], [1.793, 2.817, 5.917], [8.604, 0.531, 1.331], [6.37, 1.221, 10.593], [1.629, 2.527, 8.936], [4.403, 5.39, 2.749], [7.672, 2.661, 6.634], [9.632, 5.813, 2.98], [9.913, 7.47, 5.039], [10.111, 3.414, 7.522], [1.799, 2.132, 1.056], [4.218, 6.367, 7.916], [3.934, 3.775, 7.986], [9.232, 3.018, 1.183], [6.699, 5.527, 7.281], [0.472, 5.056, 5.054], [3.156, 4.783, 4.934], [6.506, 9.573, 1.333], [2.841, 10.506, 7.845], [8.248, 3.449, 9.322], [6.779, 7.427, 5.472], [8.131, 2.043, 3.475], [5.852, 5.532, 9.824], [7.396, 9.16, 3.709], [6.057, 7.271, 2.386], [3.709, 1.363, 10.023], [7.836, 9.766, 9.845], [5.849, 4.956, 4.863], [2.681, 1.13, 3.435], [4.621, 0.965, 1.842]], "Sc": [[8.453, 8.653, 5.345], [4.553, 5.132, 0.525], [7.287, 1.482, 5.106], [3.093, 2.202, 7.244], [1.957, 7.103, 10.594], [5.37, 8.945, 4.64]], "Si": [[7.345, 0.044, 0.474], [1.504, 1.995, 2.667], [0.669, 3.853, 8.527], [5.809, 6.262, 8.415], [9.311, 10.534, 7.302], [4.325, 1.335, 3.377], [2.098, 1.549, 10.219], [9.142, 4.039, 10.56], [9.499, 6.518, 1.526], [4.922, 1.743, 0.464], [9.808, 5.916, 4.589], [1.692, 4.016, 4.855], [4.43, 7.064, 2.541], [7.187, 8.446, 2.25], [3.21, 5.144, 8.352], [1.508, 9.827, 8.593], [6.972, 9.205, 8.628], [9.129, 1.784, 2.236], [4.516, 4.47, 4.128], [4.455, 10.338, 7.351], [8.655, 2.736, 7.896], [6.939, 5.81, 5.716]]}}, "structure_relaxed_by_dft": {"cubic_cell_side_angstrom": 10.621, "positions_angstrom": {"O": [[8.208, 9.286, 7.459], [1.625, 5.019, 7.86], [0.035, 1.36, 2.731], [8.671, 5.471, 0.534], [8.495, 7.762, 1.799], [1.748, 8.352, 9.168], [4.666, 2.897, 3.75], [5.338, 0.399, 4.227], [3.796, 7.949, 3.795], [8.934, 0.144, 5.74], [4.671, 1.191, 6.716], [4.613, 9.115, 6.334], [9.023, 1.17, 8.273], [8.406, 5.256, 5.282], [1.536, 3.457, 3.322], [3.645, 7.172, 1.155], [5.681, 10.148, 8.42], [0.217, 9.997, 7.64], [6.476, 7.707, 8.573], [1.355, 0.212, 9.921], [0.27, 6.916, 0.989], [4.968, 3.325, 0.736], [2.915, 5.394, 9.971], [0.004, 4.335, 9.919], [1.831, 2.801, 5.925], [8.64, 0.524, 1.268], [6.382, 1.207, 10.565], [1.632, 2.576, 8.943], [4.404, 5.413, 2.733], [7.684, 2.62, 6.612], [9.628, 5.686, 2.981], [9.859, 7.4, 4.989], [10.1, 3.435, 7.52], [1.843, 2.178, 1.056], [4.195, 6.383, 7.9], [3.957, 3.808, 8.001], [9.26, 3.016, 1.155], [6.663, 5.484, 7.278], [0.447, 5.006, 5.093], [3.136, 4.783, 4.901], [6.532, 9.59, 1.364], [2.873, 10.46, 7.86], [8.231, 3.456, 9.306], [6.821, 7.392, 5.455], [8.174, 2.009, 3.429], [5.836, 5.595, 9.829], [7.406, 9.24, 3.766], [5.964, 7.425, 2.569], [3.729, 1.447, 9.986], [7.831, 9.72, 9.842], [5.815, 4.965, 4.862], [2.69, 1.122, 3.419], [4.622, 0.996, 1.81]], "Sc": [[8.469, 8.629, 5.346], [4.561, 5.159, 0.53], [7.36, 1.442, 5.061], [3.122, 2.227, 7.284], [1.925, 7.096, 0.031], [5.324, 8.888, 4.604]], "Si": [[7.352, 0.025, 0.452], [1.523, 1.989, 2.657], [0.659, 3.883, 8.517], [5.78, 6.264, 8.39], [9.341, 10.547, 7.318], [4.329, 1.33, 3.359], [2.119, 1.603, 10.211], [9.131, 4.048, 10.541], [9.465, 6.464, 1.569], [4.949, 1.78, 0.44], [9.774, 5.834, 4.59], [1.688, 3.995, 4.865], [4.349, 7.091, 2.596], [7.178, 8.487, 2.334], [3.203, 5.162, 8.356], [1.534, 9.831, 8.63], [6.978, 9.198, 8.587], [9.166, 1.763, 2.182], [4.5, 4.471, 4.1], [4.473, 10.342, 7.325], [8.655, 2.737, 7.886], [6.932, 5.776, 5.713]]}}, "run_times": ["a learned potential's quench at 7 K/ps in LAMMPS, 4 melts to a run, 4 runs (399 to 401 atoms): 3,540 to 5,310 s each on 4 vCPUs (AMD EPYC).", "a learned potential's quench of 6 small cells in LAMMPS (79 atoms): 218 s on 4 vCPUs (AMD EPYC).", "r²SCAN relaxation, 6 runs (79 to 81 atoms): 28 to 100 s each on 16 vCPUs (AMD EPYC, Intel Xeon).", "r²SCAN single point, 6 runs (79 to 81 atoms): 6 to 14 s each on 16 vCPUs (AMD EPYC, Intel Xeon).", "HSE06 single point, 6 runs (79 to 81 atoms): 18 to 25 s each on 16 vCPUs (AMD EPYC)."]}